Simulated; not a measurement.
{"subject": "Diffusion of O along the Σ3 (111)[1-10] symmetric tilt boundary of Cu (fcc)", "series": ["Solutes and the host's own atoms diffusing along the Σ3 (111)[1-10] symmetric tilt boundary of Cu (fcc), in which the moving element changes", "Diffusion of O along grain boundaries of Cu (fcc), in which the boundary changes", "Diffusion of O along the Σ3 (111)[1-10] symmetric tilt boundary of metals, in which the host changes"], "method": "Plane-wave PAW r²SCAN, at a cutoff of 540 eV, with no spin–orbit coupling, zero-point energy, tunnelling or entropy. The periodic cell has 144 sites and one defect, 8.8 Å from its images. Its size is fixed, as are the atoms at its second boundary, 12.4 Å away. The perfect crystal's cell has 108 sites, and meshes that are about as dense. A learned potential proposed the defect's forms and the hops between them, some of several atoms at once, within about 4.5 Å of the boundary. An optimiser of ours then relaxed on r²SCAN's forces the forms that might be lowest, and the forms and saddles of the lowest routes, aiming at 0.03 eV/Å, on 6 k-points and with a Gaussian smearing of 0.25 eV. Those runs had no spin. Hops in which atoms pass from site to site in a ring round the cell were left out. Each relaxed hop was traced from end to end, in steps that move no atom by more than about 1 Å, so a short one may have no points but its ends and its top. No frequencies were calculated. Each energy is a single point on 35 k-points, with a search for lower electronic states, extrapolated from a smearing of 0.15 eV. There the program solves a few k-points and interpolates to the rest, and the search's trials take a coarser mesh. The other methods are such single points on r²SCAN's deciding structures, on 35 k-points, scaled to their own volume of Cu: PBEsol (510 eV, lengths × 0.9964) and RPBE (510 eV, lengths × 1.0269). Lengths, charges and moments are r²SCAN's. A route is a chain of hops that carries O on without end, at least partly along the named direction, and its migration barrier is its highest point over that defect's lowest form. Each activation energy counts from the lowest state in its own cell, so where the boundary binds the mover it can have a higher one than the crystal and still carry more. An activation energy adds the cost of forming that defect from the lowest state of O in the same cell, with the host's atoms taken from or given to the perfect crystal. O was made to travel only as an interstitial.", "known_errors": "In random cases without a gap, a second search, twice as hard and on another potential, changed the easiest direction's value by 0.03 eV on average (2% of the mean value), and by over 0.1 eV in 4 of 32, and the other direction's by 0.02 eV on average (1% of the mean value), and by over 0.1 eV in 3 of 32. In tests, mostly of metals' grain boundaries, a new search in a cell of about twice the area changed the easiest direction's value by 0.15 eV on average (8% of the mean value), and by over 0.1 eV in 7 of 12, and the other direction's by 0.13 eV on average (6% of the mean value), and by over 0.1 eV in 3 of 11. One ordered boundary or interface at 0 K isn't a real one, which is more disordered and has many routes.", "lab_check": "This sort missed its lab check, of activation energies in metals. Differences between guests in one metal were off by 0.41 eV, or 148% of their measured size. Differences between metals' self-diffusion were off by 0.50 eV, or 54% of their measured size. Most guests' measurements are of the triple product, which includes segregation, and were compared with the route's top over the guest in the perfect crystal. The median of three of our higher-energy boundaries stood for a polycrystal. Each was taken in its easiest direction, though a real polycrystal needs the harder ones too.", "clean_boundary": {"method": "r²SCAN", "crystal": "fcc", "sigma": 3, "disorientation_deg": 60.0, "energy_J_m2": 0.024, "excess_volume_A": -0.0, "work_of_separation_J_m2": 3.15, "roomiest_hole_radius_A": 1.79, "roomiest_hole_radius_in_the_bulk_A": 1.79, "repeat_in_coincidence_cells": 1, "found_by": "A search of 3,379 trials on interatomic potentials, ranked by the learned PET-MAD, varied the grains' slide, the boundary's number of atoms and its repeat, at the crystal's composition. r²SCAN relaxed the lowest candidates, and this is the lowest of those that ended soundly, or the simplest that ties with it."}, "in_the_perfect_crystal": [{"defect": "O on a site", "searched": {"PET-MAD": {"starts": 5, "forms": 1}, "r²SCAN": {"forms": 1}}, "forms": [{"form": "A", "O": {"neighbours_A": {"Cu": [2.0, 2.0, 2.0, 2.0]}, "next_atom_beyond_those_A": 2.66, "Voronoi_volume_A3": 10.8, "from_the_nearest_Cu_site_A": 0.98, "Bader_charge_e": -1.06}, "over_the_lowest_form_eV": {"r²SCAN": 0.0}}], "lowest_form_over_the_lowest_state_of_O_here_eV": {"r²SCAN": 0.28, "PBEsol": 0.25, "RPBE": 0.21}}, {"defect": "O as an interstitial", "searched": {"PET-MAD": {"starts": 23, "forms": 2, "paths": 8}, "r²SCAN": {"forms": 2, "paths": 1}}, "forms": [{"form": "A", "O": {"neighbours_A": {"Cu": [1.96, 1.96, 1.96, 1.97, 1.97, 1.97]}, "next_atom_beyond_those_A": 3.13, "Voronoi_volume_A3": 7.6, "Bader_charge_e": -1.17}, "over_the_lowest_form_eV": {"r²SCAN": 0.0}}, {"form": "B", "O": {"neighbours_A": {"Cu": [1.85, 1.85, 1.85, 1.85]}, "next_atom_beyond_those_A": 2.99, "Voronoi_volume_A3": 9.1, "Bader_charge_e": -1.09}, "over_the_lowest_form_eV": {"r²SCAN": 0.46}}], "lowest_form_over_the_lowest_state_of_O_here_eV": {"r²SCAN": 0.0, "PBEsol": 0.0, "RPBE": 0.0}, "main_hops": [{"hop": 1, "between_forms": ["A", "B"], "atoms_that_move_A": [["O", 1.54]], "O_at_the_top": {"neighbours_A": {"Cu": [1.84, 1.84, 1.85, 2.1]}, "next_atom_beyond_those_A": 2.49, "Voronoi_volume_A3": 8.6, "Bader_charge_e": -1.1}, "top_over_its_two_ends_eV": {"r²SCAN": [0.59, 0.14]}, "top_over_the_lowest_form_eV": {"r²SCAN": 0.59}}], "lowest_route_in_any_direction": {"hops_in_a_repeat": 2, "repeat_A": 2.53, "highest_hop": 1, "migration_barrier_eV": {"r²SCAN": 0.59, "PBEsol": 0.57, "RPBE": 0.47}}}], "at_the_boundary": [{"defect": "O on a site", "searched": {"PET-MAD": {"starts": 15, "forms": 3}, "r²SCAN": {"forms": 3}}, "forms": [{"form": "A", "O": {"height_A": 0.59, "neighbours_A": {"Cu": [1.99, 1.99, 1.99, 1.99]}, "next_atom_beyond_those_A": 2.61, "Voronoi_volume_A3": 10.8, "from_the_nearest_Cu_site_A": 1.04, "Bader_charge_e": -1.06}, "over_the_lowest_form_eV": {"r²SCAN": 0.0}}, {"form": "B", "O": {"height_A": 2.62, "neighbours_A": {"Cu": [1.99, 1.99, 2.0, 2.01]}, "next_atom_beyond_those_A": 2.66, "Voronoi_volume_A3": 10.8, "from_the_nearest_Cu_site_A": 0.99, "Bader_charge_e": -1.06}, "over_the_lowest_form_eV": {"r²SCAN": 0.02}}, {"form": "C", "O": {"height_A": 4.69, "neighbours_A": {"Cu": [1.99, 1.99, 2.0, 2.0]}, "next_atom_beyond_those_A": 2.65, "Voronoi_volume_A3": 10.8, "from_the_nearest_Cu_site_A": 0.99, "Bader_charge_e": -1.06}, "over_the_lowest_form_eV": {"r²SCAN": 0.05}}], "lowest_form_over_the_lowest_state_of_O_here_eV": {"r²SCAN": 0.36, "PBEsol": 0.33, "RPBE": 0.27}}, {"defect": "O as an interstitial", "searched": {"PET-MAD": {"starts": 44, "forms": 6, "paths": 37}, "r²SCAN": {"forms": 2, "paths": 1, "further_tops_looked_at": 3}}, "forms": [{"form": "A", "O": {"height_A": 0.97, "neighbours_A": {"Cu": [1.95, 1.95, 1.95, 1.98, 1.98, 1.98]}, "next_atom_beyond_those_A": 3.09, "Voronoi_volume_A3": 7.6, "Bader_charge_e": -1.16}, "over_the_lowest_form_eV": {"r²SCAN": 0.0}}, {"form": "B", "O": {"height_A": 1.49, "neighbours_A": {"Cu": [1.84, 1.85, 1.85, 1.85]}, "next_atom_beyond_those_A": 2.97, "Voronoi_volume_A3": 9.1, "Bader_charge_e": -1.09}, "over_the_lowest_form_eV": {"r²SCAN": 0.56}}], "lowest_form_over_the_lowest_state_of_O_here_eV": {"r²SCAN": 0.0, "PBEsol": 0.0, "RPBE": 0.0}, "main_hops": [{"hop": 1, "between_forms": ["A", "B"], "atoms_that_move_A": [["O", 1.55]], "O_at_the_top": {"height_A": 1.3, "neighbours_A": {"Cu": [1.84, 1.85, 1.85, 2.07]}, "next_atom_beyond_those_A": 2.48, "Voronoi_volume_A3": 8.6, "Bader_charge_e": -1.1}, "top_over_its_two_ends_eV": {"r²SCAN": [0.65, 0.09]}, "top_over_the_lowest_form_eV": {"r²SCAN": 0.65}}], "lowest_route_along_[1-10]": {"hops_in_a_repeat": 2, "repeat_A": {"[1-10]": 1.26, "[11-2]": 2.19}, "highest_hop": 1, "migration_barrier_eV": {"r²SCAN": 0.65, "PBEsol": 0.63, "RPBE": 0.52}}, "lowest_route_along_[11-2]": {"hops_in_a_repeat": 2, "repeat_A": {"[1-10]": 1.26, "[11-2]": 2.19}, "highest_hop": 1, "migration_barrier_eV": {"r²SCAN": 0.65, "PBEsol": 0.63, "RPBE": 0.52}}}], "result": {"in the perfect crystal": {"carried_in_r²SCAN_by": "O as an interstitial", "activation_energy_eV": {"r²SCAN": 0.59, "PBEsol": 0.57, "RPBE": 0.47}}, "along [1-10]": {"carried_in_r²SCAN_by": "O as an interstitial", "activation_energy_eV": {"r²SCAN": 0.65, "PBEsol": 0.63, "RPBE": 0.52}}, "along [11-2]": {"carried_in_r²SCAN_by": "O as an interstitial", "activation_energy_eV": {"r²SCAN": 0.65, "PBEsol": 0.63, "RPBE": 0.52}}, "segregation_energy_eV_negative_if_bound": {"r²SCAN": -0.09, "PBEsol": -0.09, "RPBE": -0.08}, "easiest_direction_less_the_perfect_crystal_eV": {"r²SCAN": 0.06, "PBEsol": 0.06, "RPBE": 0.05}, "with_the_segregation_energy_counted": {"about": "That difference plus the segregation energy is the change in the activation energy of the flux of O, while it's dilute and in equilibrium with the perfect crystal. A strongly bound one soon fills its sites, and then gains less."}, "log10_rates": {"about": "The common logarithm of (kT/h) exp(−E/kT), per second, with that activation energy as E. The prefactor is assumed, and entropies and correlation are left out, so it may be off by a few powers of ten.", "at_100_C": {"easiest direction": {"r²SCAN": 4.1, "PBEsol": 4.4, "RPBE": 5.9, "spread": 1.8}, "perfect crystal": {"r²SCAN": 4.9, "PBEsol": 5.2, "RPBE": 6.5, "spread": 1.6}}, "at_400_C": {"easiest direction": {"r²SCAN": 8.3, "PBEsol": 8.4, "RPBE": 9.3, "spread": 1.0}, "perfect crystal": {"r²SCAN": 8.7, "PBEsol": 8.9, "RPBE": 9.6, "spread": 0.9}}}}, "structures": {"of": "O as an interstitial, at the boundary, relaxed in r²SCAN", "cell_A": [[7.5851, -4.3793, 0.0], [7.5851, 4.3793, 0.0], [0.0, 0.0, 24.7719]], "boundary_at_z_A": 12.39, "symbols": "Cu Cu Cu Cu Cu Cu Cu Cu Cu Cu Cu Cu Cu Cu Cu Cu Cu Cu Cu Cu Cu Cu Cu Cu Cu Cu Cu Cu Cu Cu Cu Cu Cu Cu Cu Cu Cu Cu Cu Cu Cu Cu Cu Cu Cu Cu Cu Cu Cu Cu Cu Cu Cu Cu Cu Cu Cu Cu Cu Cu Cu Cu Cu Cu Cu Cu Cu Cu Cu Cu Cu Cu Cu Cu Cu Cu Cu Cu Cu Cu Cu Cu Cu Cu Cu Cu Cu Cu Cu Cu Cu Cu Cu Cu Cu Cu Cu Cu Cu Cu Cu Cu Cu Cu Cu Cu Cu Cu Cu Cu Cu Cu Cu Cu Cu Cu Cu Cu Cu Cu Cu Cu Cu Cu Cu Cu Cu Cu Cu Cu Cu Cu Cu Cu Cu Cu Cu Cu Cu Cu Cu Cu Cu Cu O", "lowest_form_A": [[1.26, 0.0, 0.0], [3.79, -0.0, 0.0], [5.06, 2.19, 0.0], [5.06, -2.19, 0.0], [6.32, -0.0, 0.0], [7.58, 2.19, 0.0], [7.58, -2.19, 0.0], [8.85, 0.0, 0.0], [10.11, 2.19, 0.0], [10.11, -2.19, 0.0], [11.38, -0.0, 0.0], [13.91, -0.0, 0.0], [1.26, 1.46, 2.06], [2.52, 0.73, 4.11], [1.26, -0.0, 6.16], [1.26, 1.46, 8.2], [2.62, 0.68, 10.22], [1.25, -0.14, 12.52], [2.53, 0.73, 14.51], [1.26, 1.46, 16.56], [1.26, 0.0, 18.61], [2.53, 0.73, 20.66], [1.26, 1.46, 22.71], [3.79, 1.46, 2.06], [5.05, 0.73, 4.12], [3.79, 0.0, 6.17], [3.8, 1.47, 8.22], [5.06, 0.74, 10.31], [3.79, -0.0, 12.4], [5.04, 0.75, 14.47], [3.79, 1.47, 16.55], [3.79, 0.0, 18.6], [5.05, 0.73, 20.66], [3.79, 1.46, 22.71], [5.06, 3.65, 2.06], [6.32, 2.92, 4.12], [5.06, 2.19, 6.18], [5.06, 3.66, 8.24], [6.31, 2.91, 10.31], [5.07, 2.2, 12.4], [6.33, 2.93, 14.47], [5.06, 3.66, 16.54], [5.06, 2.19, 18.6], [6.32, 2.92, 20.66], [5.06, 3.65, 22.71], [5.05, -0.73, 2.06], [6.31, -1.46, 4.12], [5.05, -2.18, 6.17], [5.04, -0.72, 8.24], [6.29, -1.44, 10.31], [5.02, -2.18, 12.4], [6.28, -1.44, 14.51], [5.04, -0.72, 16.54], [5.05, -2.19, 18.6], [6.32, -1.46, 20.66], [5.05, -0.73, 22.71], [6.32, 1.46, 2.06], [7.58, 0.73, 4.12], [6.31, 0.0, 6.17], [6.31, 1.46, 8.24], [7.56, 0.74, 10.31], [6.29, 0.03, 12.4], [7.57, 0.72, 14.47], [6.32, 1.46, 16.53], [6.31, 0.0, 18.6], [7.58, 0.73, 20.66], [6.32, 1.46, 22.71], [7.58, 3.65, 2.06], [8.85, 2.92, 4.12], [7.58, 2.19, 6.18], [7.58, 3.64, 8.22], [8.84, 2.9, 10.31], [7.57, 2.17, 12.4], [8.84, 2.89, 14.51], [7.58, 3.65, 16.55], [7.58, 2.19, 18.6], [8.85, 2.92, 20.66], [7.58, 3.65, 22.71], [7.58, -0.73, 2.06], [8.85, -1.46, 4.11], [7.58, -2.18, 6.16], [7.56, -0.72, 8.22], [8.84, -1.34, 10.21], [7.44, -2.11, 12.52], [8.84, -1.45, 14.51], [7.58, -0.73, 16.55], [7.58, -2.19, 18.61], [8.85, -1.46, 20.66], [7.58, -0.73, 22.71], [8.85, 1.46, 2.06], [10.11, 0.73, 4.12], [8.84, 0.0, 6.17], [8.84, 1.46, 8.24], [10.11, 0.74, 10.31], [8.84, 0.02, 12.4], [10.11, 0.72, 14.47], [8.84, 1.45, 16.54], [8.85, 0.0, 18.6], [10.11, 0.73, 20.66], [8.85, 1.46, 22.71], [10.11, 3.65, 2.06], [11.37, 2.92, 4.12], [10.11, 2.19, 6.18], [10.1, 3.64, 8.22], [11.37, 2.91, 10.31], [10.11, 2.17, 12.4], [11.35, 2.93, 14.47], [10.11, 3.65, 16.55], [10.11, 2.19, 18.6], [11.37, 2.92, 20.66], [10.11, 3.65, 22.71], [10.11, -0.73, 2.06], [11.38, -1.46, 4.12], [10.11, -2.18, 6.16], [10.12, -0.72, 8.22], [11.39, -1.44, 10.31], [10.23, -2.11, 12.52], [11.4, -1.44, 14.51], [10.11, -0.73, 16.55], [10.11, -2.19, 18.61], [11.38, -1.46, 20.66], [10.11, -0.73, 22.71], [11.38, 1.46, 2.06], [12.64, 0.73, 4.12], [11.38, 0.0, 6.17], [11.37, 1.46, 8.24], [12.62, 0.74, 10.31], [11.39, 0.03, 12.4], [12.65, 0.75, 14.47], [11.37, 1.46, 16.53], [11.38, 0.0, 18.6], [12.64, 0.73, 20.66], [11.38, 1.46, 22.71], [13.9, 1.46, 2.06], [15.17, 0.73, 4.11], [13.9, 0.0, 6.17], [13.88, 1.47, 8.22], [15.06, 0.68, 10.21], [13.88, -0.0, 12.4], [15.16, 0.73, 14.51], [13.9, 1.47, 16.55], [13.9, 0.0, 18.6], [15.17, 0.73, 20.66], [13.9, 1.46, 22.71], [1.25, 1.46, 11.42]], "top_of_the_easiest_route_A": [[1.26, 0.0, 0.0], [3.79, 0.0, 0.0], [5.06, 2.19, 0.0], [5.06, -2.19, 0.0], [6.32, 0.0, 0.0], [7.58, 2.19, 0.0], [7.58, -2.19, 0.0], [8.85, 0.0, 0.0], [10.11, 2.19, 0.0], [10.11, -2.19, 0.0], [11.38, 0.0, 0.0], [13.91, 0.0, 0.0], [1.26, 1.48, 2.06], [2.52, 0.76, 4.1], [1.25, 0.04, 6.15], [1.25, 1.51, 8.18], [2.8, 0.82, 10.12], [1.25, -0.18, 12.79], [2.56, 0.71, 14.56], [1.26, 1.42, 16.57], [1.26, -0.03, 18.63], [2.53, 0.71, 20.67], [1.26, 1.45, 22.72], [3.79, 1.47, 2.06], [5.06, 0.76, 4.11], [3.78, 0.04, 6.15], [3.84, 1.54, 8.16], [5.13, 0.76, 10.31], [3.82, -0.04, 12.42], [5.06, 0.7, 14.48], [3.81, 1.43, 16.57], [3.79, -0.02, 18.61], [5.06, 0.72, 20.66], [3.79, 1.45, 22.72], [5.06, 3.66, 2.06], [6.32, 2.94, 4.1], [5.07, 2.24, 6.15], [5.07, 3.71, 8.24], [6.31, 2.93, 10.31], [5.05, 2.16, 12.39], [6.33, 2.89, 14.47], [5.05, 3.62, 16.53], [5.06, 2.17, 18.6], [6.32, 2.9, 20.66], [5.05, 3.64, 22.71], [5.05, -0.72, 2.06], [6.31, -1.43, 4.11], [5.02, -2.14, 6.15], [5.02, -0.67, 8.24], [6.28, -1.4, 10.31], [5.03, -2.22, 12.39], [6.29, -1.5, 14.48], [5.04, -0.76, 16.53], [5.04, -2.21, 18.6], [6.31, -1.48, 20.66], [5.05, -0.74, 22.71], [6.32, 1.47, 2.06], [7.58, 0.75, 4.12], [6.31, 0.03, 6.18], [6.34, 1.5, 8.23], [7.6, 0.76, 10.33], [6.32, -0.04, 12.4], [7.58, 0.66, 14.49], [6.32, 1.43, 16.54], [6.32, -0.03, 18.59], [7.58, 0.71, 20.66], [6.32, 1.45, 22.72], [7.58, 3.66, 2.05], [8.84, 2.94, 4.11], [7.58, 2.22, 6.16], [7.57, 3.68, 8.19], [8.84, 2.96, 10.33], [7.56, 2.12, 12.42], [8.84, 2.8, 14.62], [7.57, 3.61, 16.59], [7.58, 2.16, 18.62], [8.84, 2.9, 20.67], [7.58, 3.64, 22.72], [7.58, -0.72, 2.06], [8.84, -1.43, 4.11], [7.57, -2.14, 6.15], [7.57, -0.7, 8.25], [8.84, -1.43, 10.29], [7.53, -2.23, 12.42], [8.84, -1.53, 14.47], [7.58, -0.78, 16.54], [7.58, -2.22, 18.61], [8.84, -1.48, 20.67], [7.58, -0.74, 22.72], [8.85, 1.47, 2.06], [10.11, 0.75, 4.12], [8.84, 0.04, 6.19], [8.84, 1.51, 8.26], [10.07, 0.76, 10.33], [8.83, -0.06, 12.4], [10.1, 0.66, 14.49], [8.84, 1.39, 16.59], [8.84, -0.04, 18.62], [10.11, 0.71, 20.66], [8.85, 1.45, 22.72], [10.11, 3.66, 2.05], [11.36, 2.95, 4.1], [10.1, 2.22, 6.16], [10.1, 3.68, 8.2], [11.37, 2.93, 10.31], [10.11, 2.12, 12.43], [11.35, 2.89, 14.47], [10.11, 3.61, 16.59], [10.11, 2.16, 18.62], [11.37, 2.9, 20.66], [10.11, 3.64, 22.72], [10.11, -0.72, 2.06], [11.38, -1.43, 4.11], [10.11, -2.14, 6.15], [10.11, -0.7, 8.25], [11.39, -1.4, 10.32], [10.14, -2.23, 12.42], [11.38, -1.5, 14.48], [10.11, -0.78, 16.54], [10.11, -2.22, 18.61], [11.37, -1.48, 20.66], [10.11, -0.74, 22.72], [11.37, 1.47, 2.06], [12.63, 0.76, 4.11], [11.37, 0.04, 6.18], [11.34, 1.5, 8.23], [12.54, 0.76, 10.31], [11.35, -0.04, 12.4], [12.61, 0.7, 14.48], [11.36, 1.43, 16.54], [11.37, -0.03, 18.59], [12.63, 0.72, 20.66], [11.37, 1.45, 22.72], [13.9, 1.47, 2.06], [15.16, 0.76, 4.1], [13.9, 0.04, 6.15], [13.83, 1.55, 8.15], [14.87, 0.82, 10.11], [13.85, -0.03, 12.41], [15.12, 0.71, 14.56], [13.88, 1.43, 16.57], [13.9, -0.02, 18.61], [15.16, 0.71, 20.67], [13.9, 1.45, 22.71], [1.24, 0.51, 11.08]]}, "run_times": ["search for forms and paths on the learned potential PET-MAD, 11 runs (108 to 145 atoms): 3 to 260 s each on 8 vCPUs (AMD EPYC, Intel Xeon).", "search for forms and paths on the learned potential PET-MAD (145 atoms): 1,482 s on 16 vCPUs (AMD EPYC).", "r²SCAN relaxations of forms, paths and saddles in the DFT code, 6 runs (144 to 145 atoms): 136 to 1,172 s each on 16 vCPUs (AMD EPYC, Intel Xeon).", "r²SCAN single point, with a search for lower electronic states, in the DFT code, 11 runs (108 to 145 atoms): 37 to 73 s each on one H100.", "PBEsol stresses of the perfect crystal, for its lattice, in the DFT code (1 atoms): 4 s on 16 vCPUs (AMD EPYC).", "PBEsol single point, with a search for lower electronic states, in the DFT code, 8 runs (108 to 145 atoms): 23 to 40 s each on one H100.", "RPBE stresses of the perfect crystal, for its lattice, in the DFT code (1 atoms): 5 s on 16 vCPUs (AMD EPYC).", "RPBE single point, with a search for lower electronic states, in the DFT code, 8 runs (108 to 145 atoms): 26 to 35 s each on one H100.", "r²SCAN relaxations of forms, paths and saddles in the DFT code, 4 runs (108 to 109 atoms): 211 to 590 s each on 8 vCPUs (AMD EPYC, Intel Xeon).", "r²SCAN single point, with a search for lower electronic states, in the DFT code (108 atoms): 441 s on 16 vCPUs (AMD EPYC).", "PBEsol single point, with a search for lower electronic states, in the DFT code (108 atoms): 281 s on 16 vCPUs (AMD EPYC).", "RPBE single point, with a search for lower electronic states, in the DFT code (108 atoms): 298 s on 16 vCPUs (AMD EPYC)."]}